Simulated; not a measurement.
{"formula": "BaPm2PtO5", "space_group": "P4/mbm", "property": "effective masses", "method": {"name": "r²SCAN without spin–orbit coupling or phonons, as the bare bands' conductivity masses, averaged over each edge's carriers at 300 K", "program": "Our DFT code and BoltzTraP2 26.3.1", "known_error": "We have no test on the edges of a gap that may lie between d levels, whose masses depend strongly on the functional."}, "notes": ["A carrier's mass is the harmonic mean over directions.", "The distance to the next band is the least at one k-point, among the states within 0.1 eV of the edge.", "Spin–orbit coupling on its heavy atoms can change the masses markedly.", "Real 4f levels, which are left out, can lie within the gap, and then take the place of a band edge.", "The remaining notes are on the crystal's structure and ground state.", "Pm is calculated as trivalent, with its 4f electrons held in the core, so their moment and levels are left out. Its PAW file is pslibrary's, regenerated with an added f projector that was set by agreement with VASP.", "The gap in r²SCAN is usually too narrow, but the 4f levels that are left out, above all Pr's and Tb's, can really lie inside a wide gap, and make the real one narrower still.", "With spin–orbit coupling a gap in r²SCAN is usually too narrow, so it needn't be nearer the real one than the gap without.", "The ground state's values with spin–orbit coupling are our DFT code's without it, plus the changes that VASP finds in r²SCAN, since our DFT code can't add it with our PAW files that hold 4f electrons in the core."], "caution": "The crystal's structure or ground state is in some doubt; see the notes after the results.", "values": {"electron_mass_mₑ": 0.77, "electron_masses_by_direction_mₑ": {"in the ab plane": 0.7, "along c": 0.97}, "electron_density_of_states_mass_mₑ": 1.2, "effective_density_of_conduction_states_at_300_K_per_cm3": 3.4e+19, "conduction_bottom_at": "M", "distance_to_the_next_conduction_band_eV": 0.0, "hole_mass_mₑ": 2.4, "hole_masses_by_direction_mₑ": {"in the ab plane": 5.0, "along c": 1.2}, "hole_density_of_states_mass_mₑ": 3.2, "effective_density_of_valence_states_at_300_K_per_cm3": 1.4e+20, "valence_top_at": "Z", "distance_to_the_next_valence_band_eV": 0.06}, "structure": {"cell": {"a": 6.73, "c": 5.926}, "sites": [["Ba", "2a", 0, 0, 0], ["Pm", "4h", 0.1733, 0.6733, 0.5], ["Pt", "2d", 0, 0.5, 0], ["O", "2b", 0, 0, 0.5], ["O", "8k", 0.3603, 0.8603, 0.2543]], "relaxed_in": "r²SCAN", "starting_structure": "a guess, made by putting other elements into another crystal's structure, and relaxing or resizing it with learned potentials"}, "ground_state": {"method": "r²SCAN", "program": "our DFT code", "energy_above_hull_meV_per_atom": 0, "magnetic_order_without_4f_moments": "none"}, "notes_on_the_results": {"notes": ["Two bands meet at the conduction bottom, to within 5 meV.", "The remaining notes are on the crystal's structure and ground state.", "The ground state's band edges weren't searched for again with spin–orbit coupling, so its gap with that may be too wide."]}, "run_times": {"this_property": ["Our DFT code, r²SCAN single point with band energies (18 atoms, 36 k-points, bands at 30 k-points): 18 s on 4 vCPUs (Intel Xeon).", "Our DFT code, r²SCAN single point with band energies, 5 runs (18 atoms, 36 k-points): from 20 s (bands at 320 k-points) to 48 s (bands at 247 k-points) on 16 vCPUs (Intel Xeon), summing to 2.3 min.", "BoltzTraP2, band interpolation and Boltzmann transport (18 atoms, 9 bands, 461 irreducible k-points): 11 s on 4 vCPUs (Intel Xeon).", "Together these used 38 vCPU-minutes."]}}